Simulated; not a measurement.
{"series": "Thermal ALD from Ir(EtCp)(chd) and HCOOH", "what_changes": "the film or its face", "about": "These values are gathered from the members' own records, and the series may have further members that aren't given here. A pair of members is compared in the methods that have both. The methods disagree on it if two put it in opposite orders, each by more than any stated margin, and it's otherwise too close to tell if one is within that margin. Signs are counted likewise. A percentage is null where the mean size is within the margin. Agreement between methods doesn't show that they're right.", "quantities": [{"quantity": "the lowest temperature at which the film grows, limited or not, in K", "methods_and_checks": ["Our own mean-field simulations of thermal ALD on one face of the film, every 25 °C from 50 to 650 °C, with rate constants from plane-wave DFT: rev-vdW-DF2's structures and vibrations, and each functional's single points. Doses are 10 Pa of the precursor for 2 s and 100 Pa of each co-reactant for 10 s. optB88-vdW is close kin to rev-vdW-DF2, and RPBE has no dispersion, which can give a molecule a false barrier to landing. The model has only the film's own surface and buries free carbon only where a quantity says so, so it can miss the decomposition that ends a real window. It assumes that by-products never return, so that an uphill cycle can run, that a dose of Si or B limits itself, and that just one layer of a compound film can react in a cycle, and mixes freely. It also assumes that H and a co-reactant's own species don't crowd the precursor's, though in DFT's layers they do. Many windows rest on that, so a note gives rev-vdW-DF2's value with shared crowding where it differs. Each cycle has its own list of steps, whose choice can change a carbon-bearing precursor's growth hundreds of times, and decide whether there is any. A full layer can jam, since a step's products need their whole size in it, which can give a false lack of growth. Growth can be very sensitive to those sizes: making one residue 7% smaller cut one cycle's a hundredfold, and giving fragments that differ only in H their own sizes, in place of one, moved some onsets by over 200 K, in several functionals alike. Growth counts as the film's where it's near its composition, the precursor doesn't go on depositing with its residues, and no one foreign solid stays favoured, with over one atom a nm² of its foreign elements on the face, through all the doses (in unlimited growth, the precursor's) of the last cycle, or of most of the last ones where they swing. One usually is after some dose, so a real film may be impure. Growth doesn't count as self-limited where a longer dose of the precursor, or of a co-reactant with Al or Zn, was found to raise the deposit steeply, to several layers. All four functionals put every checked deposition from a halide, a carbonyl or RuO4 too far uphill, by about half of its enthalpy's mean size, so a lack of growth, or etching, may be false even where they agree. This model missed our pass mark against published processes (70% of each outcome right, and temperatures within 50 K, better than guessing their median and 75% in order). So did an earlier version, whose cases guided its changes. It ran at its own doses, on flat faces, and is fitted to no case, but wasn't built blind to any. Growth counted, self-limited or not, at any temperature that the paper tried, unless one foreign solid stayed favoured. The figures are rev-vdW-DF2's. Its new cases are too few for a pass. Of 6 processes that grew the metal, it grew it in 3, but all of those are just old cases with one more dose. In 6 that grew an oxide or a nitride, it grew no metal, but nothing else either. For 7 precursors, its temperatures of decomposition were a mean 219 K from the published ones (42% of the absolute temperature; +162 K with its sign), or 120 K (23%; +40 K) if their carbon can become graphite, against 85 K for guessing their median. Many of the published ones are only upper bounds, and one is disputed. On the old cases, which are no test of the changes, it grew the metal in 19 of the 24 that did (RPBE in 4, and rev-vdW-DF2 in 2 if every adsorbate crowds every other), and wrongly in 3 of the 11 that didn't. It was off by 78 K (16%; +58 K) in 18 lowest reported temperatures of growth, against 47 K for guessing, and by 267 K (50%; +255 K) in 8 of decomposition, or 126 K (24%; +37 K) with graphite, against 86 K. Temperatures outside 50 to 650 °C count as those ends, and without graphite 9 of the 15 precursors didn't decompose below 650 °C. Most of the processes that grew the metal burn the ligands of Ru, Rh or Ir, and none confirms the model's growth from a chloride, or of a silicide or an aluminide. The model also missed our pass mark on published processes for Co, Cu, Ni, Pt, W and four nitrides, with no silicide or aluminide among them. They were listed beforehand, but the model was then changed after runs on closely related cycles, and a few weren't calculated. In rev-vdW-DF2 it grew the metal in 13 of 15 that did (7 if every adsorbate crowds every other, and 4 in RPBE), though two of those were only a Cu precursor's own decomposition. The count stayed at 13 until more of nitrogen's steps were added, which made it 14, but that came after these results had been seen, so the gain is no test. It grew the metal in just 2 of 12 more that had been set aside as poorer tests. It grew a conducting nitride in 2 of 10 that did, and only from 450 °C. Of 28 that gave an oxide, another nitride or nothing, it wrongly grew the conductor in 11 (4 with that crowding), and nothing in 14. With O₂ or O₃ as the only co-reactant, all 12 processes of Co, Cu, Ni and W really gave oxides, but it gave the metal in 7. It was off by a mean 122 K (23% of the absolute temperature; +89 K with its sign) in 11 lowest reported temperatures of growth, most of all on the nitrides, against 79 K for guessing their median. In 11 temperatures of decomposition, many only bounds and none on Cu or Ni, it was off by 264 K (51%; +264 K), or 135 K (26%; +84 K) with graphite, against 66 K. Those figures count as 650 °C the 2 that didn't grow below that, and the 7 that didn't decompose (1 with graphite)."], "members": [{"member": "Ir(100)", "note": "None up to 923 K in RPBE. With shared crowding, none. The cycles already deposit from 573 K in rev-vdW-DF2 (solid C), 723 K in r²SCAN+rVV10 (solid C) and 573 K in optB88-vdW (solid C), and only the favouring of that solid keeps this from counting. How much of it would form wasn't calculated. The precursor's carbon has no sink in the model's main runs, so any that stays shuts the face, and limits the growth by assumption. A lack of deposition by the precursor alone, or a window's upper end, is therefore no sign that it's stable. In the other limit, if its carbon can also become graphite with no barrier, which may be too easy, the precursor alone first goes on depositing at 300 °C in rev-vdW-DF2. Only bare C atoms and chains become graphite, so any other fragments can jam the face, and delay that by over 100 K. At 325 °C in optB88-vdW the cycles don't settle, but swing, and their mean is given. Such swings need the model's uniform layer, and may not be real.", "rev-vdW-DF2": 798.0, "r²SCAN+rVV10": 898.0, "optB88-vdW": 798.0}, {"member": "Ir(111)", "note": "None up to 923 K in RPBE. With shared crowding, 698 K. The cycles already deposit from 648 K in rev-vdW-DF2 (solid C), 723 K in r²SCAN+rVV10 (solid C) and 648 K in optB88-vdW (solid C), and only the favouring of that solid keeps this from counting. How much of it would form wasn't calculated. The precursor's carbon has no sink in the model's main runs, so any that stays shuts the face, and limits the growth by assumption. A lack of deposition by the precursor alone, or a window's upper end, is therefore no sign that it's stable. In the other limit, if its carbon can also become graphite with no barrier, which may be too easy, the precursor alone first goes on depositing at 350 °C in rev-vdW-DF2. Only bare C atoms and chains become graphite, so any other fragments can jam the face, and delay that by over 100 K.", "rev-vdW-DF2": 723.0, "r²SCAN+rVV10": 773.0, "optB88-vdW": 723.0}, {"member": "Ir(211)", "note": "None up to 923 K in optB88-vdW. With shared crowding, none. The cycles already deposit from 323 K in rev-vdW-DF2 (solid C), 723 K in r²SCAN+rVV10 (solid C) and 323 K in optB88-vdW (solid C), and only the favouring of that solid keeps this from counting. How much of it would form wasn't calculated. At 550 to 600 °C in rev-vdW-DF2 the deposit rises in step with the precursor's dose, though the precursor alone deposits almost nothing. That run has only the shared steps, and may crowd the precursor's own O, N or Si differently, so either result may be false. In the model all sites are alike, and each fragment and top has the best place that was found, so on this face every site can act as the step's edge, and the terraces have no paths of their own. As the precursor lands, a ligand already lets go of much of its hold on the metal, so its binding includes that, and its first barriers aren't those of the whole molecule. Whether a search finds such a form is partly chance, and can make similar precursors' binding differ by over 2 eV. The precursor's carbon has no sink in the model's main runs, so any that stays shuts the face, and limits the growth by assumption. A lack of deposition by the precursor alone, or a window's upper end, is therefore no sign that it's stable. In the other limit, if its carbon can also become graphite with no barrier, which may be too easy, the precursor alone first goes on depositing at 50 °C in rev-vdW-DF2. Only bare C atoms and chains become graphite, so any other fragments can jam the face, and delay that by over 100 K. Growth counts as self-limited at 75, 350 to 375 and 450 to 525 °C in rev-vdW-DF2; 150 to 200 °C in optB88-vdW; 325 to 350, 450 and 500 to 650 °C in RPBE, though it's unlimited at a lower temperature. Only thresholds tell the two apart, so it may still rise in step with the dose. ", "rev-vdW-DF2": 723.0, "r²SCAN+rVV10": 748.0, "RPBE": 398.0}], "agreement": {"margin": 25.0, "all methods but RPBE": {"on_each_member's_sign": {"agree": 3, "disagree": 0}, "on_each_pair's_order": {"agree": 2, "disagree": 0, "too_close_to_tell": 1}}, "all methods": {"on_each_member's_sign": {"agree": 3, "disagree": 0}, "on_each_pair's_order": {"agree": 2, "disagree": 0, "too_close_to_tell": 1}}, "r²SCAN+rVV10 against rev-vdW-DF2": {"on_each_member's_sign": {"agree": 3, "disagree": 0}, "on_each_pair's_order": {"agree": 2, "disagree": 0, "too_close_to_tell": 1}, "mean_difference": 58.3, "mean_absolute_difference_as_percent_of_the_mean_size": 7.8, "mean_absolute_difference_in_changes_between_members_as_percent_of_their_mean_size": 100.0}, "optB88-vdW against rev-vdW-DF2": {"on_each_member's_sign": {"agree": 2, "disagree": 0}, "on_each_pair's_order": {"agree": 1, "disagree": 0}, "mean_difference": 0.0, "mean_absolute_difference_as_percent_of_the_mean_size": 0.0, "mean_absolute_difference_in_changes_between_members_as_percent_of_their_mean_size": 0.0}}}, {"quantity": "the lowest temperature at which one dose of the precursor by itself leaves a C atom a nm² in broken ligands, in K", "methods_and_checks": ["Our own mean-field simulations of thermal ALD on one face of the film, every 25 °C from 50 to 650 °C, with rate constants from plane-wave DFT: rev-vdW-DF2's structures and vibrations, and each functional's single points. Doses are 10 Pa of the precursor for 2 s and 100 Pa of each co-reactant for 10 s. optB88-vdW is close kin to rev-vdW-DF2, and RPBE has no dispersion, which can give a molecule a false barrier to landing. The model has only the film's own surface and buries free carbon only where a quantity says so, so it can miss the decomposition that ends a real window. It assumes that by-products never return, so that an uphill cycle can run, that a dose of Si or B limits itself, and that just one layer of a compound film can react in a cycle, and mixes freely. It also assumes that H and a co-reactant's own species don't crowd the precursor's, though in DFT's layers they do. Many windows rest on that, so a note gives rev-vdW-DF2's value with shared crowding where it differs. Each cycle has its own list of steps, whose choice can change a carbon-bearing precursor's growth hundreds of times, and decide whether there is any. A full layer can jam, since a step's products need their whole size in it, which can give a false lack of growth. Growth can be very sensitive to those sizes: making one residue 7% smaller cut one cycle's a hundredfold, and giving fragments that differ only in H their own sizes, in place of one, moved some onsets by over 200 K, in several functionals alike. Growth counts as the film's where it's near its composition, the precursor doesn't go on depositing with its residues, and no one foreign solid stays favoured, with over one atom a nm² of its foreign elements on the face, through all the doses (in unlimited growth, the precursor's) of the last cycle, or of most of the last ones where they swing. One usually is after some dose, so a real film may be impure. Growth doesn't count as self-limited where a longer dose of the precursor, or of a co-reactant with Al or Zn, was found to raise the deposit steeply, to several layers. All four functionals put every checked deposition from a halide, a carbonyl or RuO4 too far uphill, by about half of its enthalpy's mean size, so a lack of growth, or etching, may be false even where they agree. This model missed our pass mark against published processes (70% of each outcome right, and temperatures within 50 K, better than guessing their median and 75% in order). So did an earlier version, whose cases guided its changes. It ran at its own doses, on flat faces, and is fitted to no case, but wasn't built blind to any. Growth counted, self-limited or not, at any temperature that the paper tried, unless one foreign solid stayed favoured. The figures are rev-vdW-DF2's. Its new cases are too few for a pass. Of 6 processes that grew the metal, it grew it in 3, but all of those are just old cases with one more dose. In 6 that grew an oxide or a nitride, it grew no metal, but nothing else either. For 7 precursors, its temperatures of decomposition were a mean 219 K from the published ones (42% of the absolute temperature; +162 K with its sign), or 120 K (23%; +40 K) if their carbon can become graphite, against 85 K for guessing their median. Many of the published ones are only upper bounds, and one is disputed. On the old cases, which are no test of the changes, it grew the metal in 19 of the 24 that did (RPBE in 4, and rev-vdW-DF2 in 2 if every adsorbate crowds every other), and wrongly in 3 of the 11 that didn't. It was off by 78 K (16%; +58 K) in 18 lowest reported temperatures of growth, against 47 K for guessing, and by 267 K (50%; +255 K) in 8 of decomposition, or 126 K (24%; +37 K) with graphite, against 86 K. Temperatures outside 50 to 650 °C count as those ends, and without graphite 9 of the 15 precursors didn't decompose below 650 °C. Most of the processes that grew the metal burn the ligands of Ru, Rh or Ir, and none confirms the model's growth from a chloride, or of a silicide or an aluminide. The model also missed our pass mark on published processes for Co, Cu, Ni, Pt, W and four nitrides, with no silicide or aluminide among them. They were listed beforehand, but the model was then changed after runs on closely related cycles, and a few weren't calculated. In rev-vdW-DF2 it grew the metal in 13 of 15 that did (7 if every adsorbate crowds every other, and 4 in RPBE), though two of those were only a Cu precursor's own decomposition. The count stayed at 13 until more of nitrogen's steps were added, which made it 14, but that came after these results had been seen, so the gain is no test. It grew the metal in just 2 of 12 more that had been set aside as poorer tests. It grew a conducting nitride in 2 of 10 that did, and only from 450 °C. Of 28 that gave an oxide, another nitride or nothing, it wrongly grew the conductor in 11 (4 with that crowding), and nothing in 14. With O₂ or O₃ as the only co-reactant, all 12 processes of Co, Cu, Ni and W really gave oxides, but it gave the metal in 7. It was off by a mean 122 K (23% of the absolute temperature; +89 K with its sign) in 11 lowest reported temperatures of growth, most of all on the nitrides, against 79 K for guessing their median. In 11 temperatures of decomposition, many only bounds and none on Cu or Ni, it was off by 264 K (51%; +264 K), or 135 K (26%; +84 K) with graphite, against 66 K. Those figures count as 650 °C the 2 that didn't grow below that, and the 7 that didn't decompose (1 with graphite)."], "members": [{"member": "Ir(100)", "note": "None up to 923 K in RPBE. Perhaps lower in rev-vdW-DF2, r²SCAN+rVV10 and optB88-vdW. The precursor's carbon has no sink in the model's main runs, so any that stays shuts the face, and limits the growth by assumption. A lack of deposition by the precursor alone, or a window's upper end, is therefore no sign that it's stable. In the other limit, if its carbon can also become graphite with no barrier, which may be too easy, the precursor alone first goes on depositing at 300 °C in rev-vdW-DF2. Only bare C atoms and chains become graphite, so any other fragments can jam the face, and delay that by over 100 K.", "rev-vdW-DF2": 323.0, "r²SCAN+rVV10": 323.0, "optB88-vdW": 323.0}, {"member": "Ir(111)", "note": "None up to 923 K in RPBE. Perhaps lower in rev-vdW-DF2, r²SCAN+rVV10 and optB88-vdW. The precursor's carbon has no sink in the model's main runs, so any that stays shuts the face, and limits the growth by assumption. A lack of deposition by the precursor alone, or a window's upper end, is therefore no sign that it's stable. In the other limit, if its carbon can also become graphite with no barrier, which may be too easy, the precursor alone first goes on depositing at 350 °C in rev-vdW-DF2. Only bare C atoms and chains become graphite, so any other fragments can jam the face, and delay that by over 100 K.", "rev-vdW-DF2": 323.0, "r²SCAN+rVV10": 323.0, "optB88-vdW": 323.0}, {"member": "Ir(211)", "note": "Perhaps lower in rev-vdW-DF2, r²SCAN+rVV10, optB88-vdW and RPBE. At 550 to 600 °C in rev-vdW-DF2 the deposit rises in step with the precursor's dose, though the precursor alone deposits almost nothing. That run has only the shared steps, and may crowd the precursor's own O, N or Si differently, so either result may be false. In the model all sites are alike, and each fragment and top has the best place that was found, so on this face every site can act as the step's edge, and the terraces have no paths of their own. As the precursor lands, a ligand already lets go of much of its hold on the metal, so its binding includes that, and its first barriers aren't those of the whole molecule. Whether a search finds such a form is partly chance, and can make similar precursors' binding differ by over 2 eV. The precursor's carbon has no sink in the model's main runs, so any that stays shuts the face, and limits the growth by assumption. A lack of deposition by the precursor alone, or a window's upper end, is therefore no sign that it's stable. In the other limit, if its carbon can also become graphite with no barrier, which may be too easy, the precursor alone first goes on depositing at 50 °C in rev-vdW-DF2. Only bare C atoms and chains become graphite, so any other fragments can jam the face, and delay that by over 100 K.", "rev-vdW-DF2": 323.0, "r²SCAN+rVV10": 323.0, "optB88-vdW": 323.0, "RPBE": 323.0}], "agreement": {"margin": 25.0, "all methods but RPBE": {"on_each_member's_sign": {"agree": 3, "disagree": 0}, "on_each_pair's_order": {"agree": 0, "disagree": 0, "too_close_to_tell": 3}}, "all methods": {"on_each_member's_sign": {"agree": 3, "disagree": 0}, "on_each_pair's_order": {"agree": 0, "disagree": 0, "too_close_to_tell": 3}}, "r²SCAN+rVV10 against rev-vdW-DF2": {"on_each_member's_sign": {"agree": 3, "disagree": 0}, "on_each_pair's_order": {"agree": 0, "disagree": 0, "too_close_to_tell": 3}, "mean_difference": 0.0, "mean_absolute_difference_as_percent_of_the_mean_size": 0.0, "mean_absolute_difference_in_changes_between_members_as_percent_of_their_mean_size": null}, "optB88-vdW against rev-vdW-DF2": {"on_each_member's_sign": {"agree": 3, "disagree": 0}, "on_each_pair's_order": {"agree": 0, "disagree": 0, "too_close_to_tell": 3}, "mean_difference": 0.0, "mean_absolute_difference_as_percent_of_the_mean_size": 0.0, "mean_absolute_difference_in_changes_between_members_as_percent_of_their_mean_size": null}}}, {"quantity": "the lowest temperature at which the precursor by itself goes on depositing if its carbon can also become graphite with no barrier, in K", "methods_and_checks": ["Our own mean-field simulations of thermal ALD on one face of the film, every 25 °C from 50 to 650 °C, with rate constants from plane-wave DFT: rev-vdW-DF2's structures and vibrations, and each functional's single points. Doses are 10 Pa of the precursor for 2 s and 100 Pa of each co-reactant for 10 s. optB88-vdW is close kin to rev-vdW-DF2, and RPBE has no dispersion, which can give a molecule a false barrier to landing. The model has only the film's own surface and buries free carbon only where a quantity says so, so it can miss the decomposition that ends a real window. It assumes that by-products never return, so that an uphill cycle can run, that a dose of Si or B limits itself, and that just one layer of a compound film can react in a cycle, and mixes freely. It also assumes that H and a co-reactant's own species don't crowd the precursor's, though in DFT's layers they do. Many windows rest on that, so a note gives rev-vdW-DF2's value with shared crowding where it differs. Each cycle has its own list of steps, whose choice can change a carbon-bearing precursor's growth hundreds of times, and decide whether there is any. A full layer can jam, since a step's products need their whole size in it, which can give a false lack of growth. Growth can be very sensitive to those sizes: making one residue 7% smaller cut one cycle's a hundredfold, and giving fragments that differ only in H their own sizes, in place of one, moved some onsets by over 200 K, in several functionals alike. Growth counts as the film's where it's near its composition, the precursor doesn't go on depositing with its residues, and no one foreign solid stays favoured, with over one atom a nm² of its foreign elements on the face, through all the doses (in unlimited growth, the precursor's) of the last cycle, or of most of the last ones where they swing. One usually is after some dose, so a real film may be impure. Growth doesn't count as self-limited where a longer dose of the precursor, or of a co-reactant with Al or Zn, was found to raise the deposit steeply, to several layers. All four functionals put every checked deposition from a halide, a carbonyl or RuO4 too far uphill, by about half of its enthalpy's mean size, so a lack of growth, or etching, may be false even where they agree. This model missed our pass mark against published processes (70% of each outcome right, and temperatures within 50 K, better than guessing their median and 75% in order). So did an earlier version, whose cases guided its changes. It ran at its own doses, on flat faces, and is fitted to no case, but wasn't built blind to any. Growth counted, self-limited or not, at any temperature that the paper tried, unless one foreign solid stayed favoured. The figures are rev-vdW-DF2's. Its new cases are too few for a pass. Of 6 processes that grew the metal, it grew it in 3, but all of those are just old cases with one more dose. In 6 that grew an oxide or a nitride, it grew no metal, but nothing else either. For 7 precursors, its temperatures of decomposition were a mean 219 K from the published ones (42% of the absolute temperature; +162 K with its sign), or 120 K (23%; +40 K) if their carbon can become graphite, against 85 K for guessing their median. Many of the published ones are only upper bounds, and one is disputed. On the old cases, which are no test of the changes, it grew the metal in 19 of the 24 that did (RPBE in 4, and rev-vdW-DF2 in 2 if every adsorbate crowds every other), and wrongly in 3 of the 11 that didn't. It was off by 78 K (16%; +58 K) in 18 lowest reported temperatures of growth, against 47 K for guessing, and by 267 K (50%; +255 K) in 8 of decomposition, or 126 K (24%; +37 K) with graphite, against 86 K. Temperatures outside 50 to 650 °C count as those ends, and without graphite 9 of the 15 precursors didn't decompose below 650 °C. Most of the processes that grew the metal burn the ligands of Ru, Rh or Ir, and none confirms the model's growth from a chloride, or of a silicide or an aluminide. The model also missed our pass mark on published processes for Co, Cu, Ni, Pt, W and four nitrides, with no silicide or aluminide among them. They were listed beforehand, but the model was then changed after runs on closely related cycles, and a few weren't calculated. In rev-vdW-DF2 it grew the metal in 13 of 15 that did (7 if every adsorbate crowds every other, and 4 in RPBE), though two of those were only a Cu precursor's own decomposition. The count stayed at 13 until more of nitrogen's steps were added, which made it 14, but that came after these results had been seen, so the gain is no test. It grew the metal in just 2 of 12 more that had been set aside as poorer tests. It grew a conducting nitride in 2 of 10 that did, and only from 450 °C. Of 28 that gave an oxide, another nitride or nothing, it wrongly grew the conductor in 11 (4 with that crowding), and nothing in 14. With O₂ or O₃ as the only co-reactant, all 12 processes of Co, Cu, Ni and W really gave oxides, but it gave the metal in 7. It was off by a mean 122 K (23% of the absolute temperature; +89 K with its sign) in 11 lowest reported temperatures of growth, most of all on the nitrides, against 79 K for guessing their median. In 11 temperatures of decomposition, many only bounds and none on Cu or Ni, it was off by 264 K (51%; +264 K), or 135 K (26%; +84 K) with graphite, against 66 K. Those figures count as 650 °C the 2 that didn't grow below that, and the 7 that didn't decompose (1 with graphite)."], "members": [{"member": "Ir(100)", "note": "No temperature can be given in RPBE. The precursor's carbon has no sink in the model's main runs, so any that stays shuts the face, and limits the growth by assumption. A lack of deposition by the precursor alone, or a window's upper end, is therefore no sign that it's stable. In the other limit, if its carbon can also become graphite with no barrier, which may be too easy, the precursor alone first goes on depositing at 300 °C in rev-vdW-DF2. Only bare C atoms and chains become graphite, so any other fragments can jam the face, and delay that by over 100 K.", "rev-vdW-DF2": 573.0, "r²SCAN+rVV10": 623.0, "optB88-vdW": 573.0}, {"member": "Ir(111)", "note": "No temperature can be given in RPBE. The precursor's carbon has no sink in the model's main runs, so any that stays shuts the face, and limits the growth by assumption. A lack of deposition by the precursor alone, or a window's upper end, is therefore no sign that it's stable. In the other limit, if its carbon can also become graphite with no barrier, which may be too easy, the precursor alone first goes on depositing at 350 °C in rev-vdW-DF2. Only bare C atoms and chains become graphite, so any other fragments can jam the face, and delay that by over 100 K.", "rev-vdW-DF2": 623.0, "r²SCAN+rVV10": 673.0, "optB88-vdW": 623.0}, {"member": "Ir(211)", "note": "Perhaps lower in rev-vdW-DF2 and optB88-vdW. At 550 to 600 °C in rev-vdW-DF2 the deposit rises in step with the precursor's dose, though the precursor alone deposits almost nothing. That run has only the shared steps, and may crowd the precursor's own O, N or Si differently, so either result may be false. In the model all sites are alike, and each fragment and top has the best place that was found, so on this face every site can act as the step's edge, and the terraces have no paths of their own. As the precursor lands, a ligand already lets go of much of its hold on the metal, so its binding includes that, and its first barriers aren't those of the whole molecule. Whether a search finds such a form is partly chance, and can make similar precursors' binding differ by over 2 eV. The precursor's carbon has no sink in the model's main runs, so any that stays shuts the face, and limits the growth by assumption. A lack of deposition by the precursor alone, or a window's upper end, is therefore no sign that it's stable. In the other limit, if its carbon can also become graphite with no barrier, which may be too easy, the precursor alone first goes on depositing at 50 °C in rev-vdW-DF2. Only bare C atoms and chains become graphite, so any other fragments can jam the face, and delay that by over 100 K.", "rev-vdW-DF2": 323.0, "r²SCAN+rVV10": 748.0, "optB88-vdW": 323.0, "RPBE": 398.0}], "agreement": {"margin": 25.0, "all methods but RPBE": {"on_each_member's_sign": {"agree": 3, "disagree": 0}, "on_each_pair's_order": {"agree": 1, "disagree": 2}}, "all methods": {"on_each_member's_sign": {"agree": 3, "disagree": 0}, "on_each_pair's_order": {"agree": 1, "disagree": 2}}, "r²SCAN+rVV10 against rev-vdW-DF2": {"on_each_member's_sign": {"agree": 3, "disagree": 0}, "on_each_pair's_order": {"agree": 1, "disagree": 2}, "mean_difference": 175.0, "mean_absolute_difference_as_percent_of_the_mean_size": 34.6, "mean_absolute_difference_in_changes_between_members_as_percent_of_their_mean_size": 125.0}, "optB88-vdW against rev-vdW-DF2": {"on_each_member's_sign": {"agree": 3, "disagree": 0}, "on_each_pair's_order": {"agree": 3, "disagree": 0}, "mean_difference": 0.0, "mean_absolute_difference_as_percent_of_the_mean_size": 0.0, "mean_absolute_difference_in_changes_between_members_as_percent_of_their_mean_size": 0.0}}}, {"quantity": "the width of the film's window of self-limited growth up to 400 °C, in K (25 for each temperature in it)", "methods_and_checks": ["Our own mean-field simulations of thermal ALD on one face of the film, every 25 °C from 50 to 650 °C, with rate constants from plane-wave DFT: rev-vdW-DF2's structures and vibrations, and each functional's single points. Doses are 10 Pa of the precursor for 2 s and 100 Pa of each co-reactant for 10 s. optB88-vdW is close kin to rev-vdW-DF2, and RPBE has no dispersion, which can give a molecule a false barrier to landing. The model has only the film's own surface and buries free carbon only where a quantity says so, so it can miss the decomposition that ends a real window. It assumes that by-products never return, so that an uphill cycle can run, that a dose of Si or B limits itself, and that just one layer of a compound film can react in a cycle, and mixes freely. It also assumes that H and a co-reactant's own species don't crowd the precursor's, though in DFT's layers they do. Many windows rest on that, so a note gives rev-vdW-DF2's value with shared crowding where it differs. Each cycle has its own list of steps, whose choice can change a carbon-bearing precursor's growth hundreds of times, and decide whether there is any. A full layer can jam, since a step's products need their whole size in it, which can give a false lack of growth. Growth can be very sensitive to those sizes: making one residue 7% smaller cut one cycle's a hundredfold, and giving fragments that differ only in H their own sizes, in place of one, moved some onsets by over 200 K, in several functionals alike. Growth counts as the film's where it's near its composition, the precursor doesn't go on depositing with its residues, and no one foreign solid stays favoured, with over one atom a nm² of its foreign elements on the face, through all the doses (in unlimited growth, the precursor's) of the last cycle, or of most of the last ones where they swing. One usually is after some dose, so a real film may be impure. Growth doesn't count as self-limited where a longer dose of the precursor, or of a co-reactant with Al or Zn, was found to raise the deposit steeply, to several layers. All four functionals put every checked deposition from a halide, a carbonyl or RuO4 too far uphill, by about half of its enthalpy's mean size, so a lack of growth, or etching, may be false even where they agree. This model missed our pass mark against published processes (70% of each outcome right, and temperatures within 50 K, better than guessing their median and 75% in order). So did an earlier version, whose cases guided its changes. It ran at its own doses, on flat faces, and is fitted to no case, but wasn't built blind to any. Growth counted, self-limited or not, at any temperature that the paper tried, unless one foreign solid stayed favoured. The figures are rev-vdW-DF2's. Its new cases are too few for a pass. Of 6 processes that grew the metal, it grew it in 3, but all of those are just old cases with one more dose. In 6 that grew an oxide or a nitride, it grew no metal, but nothing else either. For 7 precursors, its temperatures of decomposition were a mean 219 K from the published ones (42% of the absolute temperature; +162 K with its sign), or 120 K (23%; +40 K) if their carbon can become graphite, against 85 K for guessing their median. Many of the published ones are only upper bounds, and one is disputed. On the old cases, which are no test of the changes, it grew the metal in 19 of the 24 that did (RPBE in 4, and rev-vdW-DF2 in 2 if every adsorbate crowds every other), and wrongly in 3 of the 11 that didn't. It was off by 78 K (16%; +58 K) in 18 lowest reported temperatures of growth, against 47 K for guessing, and by 267 K (50%; +255 K) in 8 of decomposition, or 126 K (24%; +37 K) with graphite, against 86 K. Temperatures outside 50 to 650 °C count as those ends, and without graphite 9 of the 15 precursors didn't decompose below 650 °C. Most of the processes that grew the metal burn the ligands of Ru, Rh or Ir, and none confirms the model's growth from a chloride, or of a silicide or an aluminide. The model also missed our pass mark on published processes for Co, Cu, Ni, Pt, W and four nitrides, with no silicide or aluminide among them. They were listed beforehand, but the model was then changed after runs on closely related cycles, and a few weren't calculated. In rev-vdW-DF2 it grew the metal in 13 of 15 that did (7 if every adsorbate crowds every other, and 4 in RPBE), though two of those were only a Cu precursor's own decomposition. The count stayed at 13 until more of nitrogen's steps were added, which made it 14, but that came after these results had been seen, so the gain is no test. It grew the metal in just 2 of 12 more that had been set aside as poorer tests. It grew a conducting nitride in 2 of 10 that did, and only from 450 °C. Of 28 that gave an oxide, another nitride or nothing, it wrongly grew the conductor in 11 (4 with that crowding), and nothing in 14. With O₂ or O₃ as the only co-reactant, all 12 processes of Co, Cu, Ni and W really gave oxides, but it gave the metal in 7. It was off by a mean 122 K (23% of the absolute temperature; +89 K with its sign) in 11 lowest reported temperatures of growth, most of all on the nitrides, against 79 K for guessing their median. In 11 temperatures of decomposition, many only bounds and none on Cu or Ni, it was off by 264 K (51%; +264 K), or 135 K (26%; +84 K) with graphite, against 66 K. Those figures count as 650 °C the 2 that didn't grow below that, and the 7 that didn't decompose (1 with graphite)."], "members": [{"member": "Ir(100)", "note": "The precursor's carbon has no sink in the model's main runs, so any that stays shuts the face, and limits the growth by assumption. A lack of deposition by the precursor alone, or a window's upper end, is therefore no sign that it's stable. In the other limit, if its carbon can also become graphite with no barrier, which may be too easy, the precursor alone first goes on depositing at 300 °C in rev-vdW-DF2. Only bare C atoms and chains become graphite, so any other fragments can jam the face, and delay that by over 100 K. At 325 °C in optB88-vdW the cycles don't settle, but swing, and their mean is given. Such swings need the model's uniform layer, and may not be real.", "rev-vdW-DF2": 0.0, "r²SCAN+rVV10": 0.0, "optB88-vdW": 0.0, "RPBE": 0.0}, {"member": "Ir(111)", "note": "The precursor's carbon has no sink in the model's main runs, so any that stays shuts the face, and limits the growth by assumption. A lack of deposition by the precursor alone, or a window's upper end, is therefore no sign that it's stable. In the other limit, if its carbon can also become graphite with no barrier, which may be too easy, the precursor alone first goes on depositing at 350 °C in rev-vdW-DF2. Only bare C atoms and chains become graphite, so any other fragments can jam the face, and delay that by over 100 K.", "rev-vdW-DF2": 0.0, "r²SCAN+rVV10": 0.0, "optB88-vdW": 0.0, "RPBE": 0.0}, {"member": "Ir(211)", "note": "At 550 to 600 °C in rev-vdW-DF2 the deposit rises in step with the precursor's dose, though the precursor alone deposits almost nothing. That run has only the shared steps, and may crowd the precursor's own O, N or Si differently, so either result may be false. In the model all sites are alike, and each fragment and top has the best place that was found, so on this face every site can act as the step's edge, and the terraces have no paths of their own. As the precursor lands, a ligand already lets go of much of its hold on the metal, so its binding includes that, and its first barriers aren't those of the whole molecule. Whether a search finds such a form is partly chance, and can make similar precursors' binding differ by over 2 eV. The precursor's carbon has no sink in the model's main runs, so any that stays shuts the face, and limits the growth by assumption. A lack of deposition by the precursor alone, or a window's upper end, is therefore no sign that it's stable. In the other limit, if its carbon can also become graphite with no barrier, which may be too easy, the precursor alone first goes on depositing at 50 °C in rev-vdW-DF2. Only bare C atoms and chains become graphite, so any other fragments can jam the face, and delay that by over 100 K. Growth counts as self-limited at 75, 350 to 375 and 450 to 525 °C in rev-vdW-DF2; 150 to 200 °C in optB88-vdW; 325 to 350, 450 and 500 to 650 °C in RPBE, though it's unlimited at a lower temperature. Only thresholds tell the two apart, so it may still rise in step with the dose. ", "rev-vdW-DF2": 0.0, "r²SCAN+rVV10": 0.0, "optB88-vdW": 0.0, "RPBE": 0.0}], "agreement": {"margin": 25.0, "all methods but RPBE": {"on_each_member's_sign": {"agree": 0, "disagree": 0, "too_close_to_tell": 3}, "on_each_pair's_order": {"agree": 0, "disagree": 0, "too_close_to_tell": 3}}, "all methods": {"on_each_member's_sign": {"agree": 0, "disagree": 0, "too_close_to_tell": 3}, "on_each_pair's_order": {"agree": 0, "disagree": 0, "too_close_to_tell": 3}}, "r²SCAN+rVV10 against rev-vdW-DF2": {"on_each_member's_sign": {"agree": 0, "disagree": 0, "too_close_to_tell": 3}, "on_each_pair's_order": {"agree": 0, "disagree": 0, "too_close_to_tell": 3}, "mean_difference": 0.0, "mean_absolute_difference_as_percent_of_the_mean_size": null, "mean_absolute_difference_in_changes_between_members_as_percent_of_their_mean_size": null}, "optB88-vdW against rev-vdW-DF2": {"on_each_member's_sign": {"agree": 0, "disagree": 0, "too_close_to_tell": 3}, "on_each_pair's_order": {"agree": 0, "disagree": 0, "too_close_to_tell": 3}, "mean_difference": 0.0, "mean_absolute_difference_as_percent_of_the_mean_size": null, "mean_absolute_difference_in_changes_between_members_as_percent_of_their_mean_size": null}, "RPBE against rev-vdW-DF2": {"on_each_member's_sign": {"agree": 0, "disagree": 0, "too_close_to_tell": 3}, "on_each_pair's_order": {"agree": 0, "disagree": 0, "too_close_to_tell": 3}, "mean_difference": 0.0, "mean_absolute_difference_as_percent_of_the_mean_size": null, "mean_absolute_difference_in_changes_between_members_as_percent_of_their_mean_size": null}}}]}